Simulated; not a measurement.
{"material": "P4/nmm LaCuOSe(102) on P-62m SrAs(10-10)", "family": "junctions of semiconductors and insulators", "design": {"substrate": "SrAs", "film": "LaCuOSe", "fit": 1}, "method": "One abrupt interface between two stoichiometric slabs in vacuum, at 0 K, with the film strained to the substrate. Indices are on the axes of each space group's standard setting. Each crystal was relaxed beforehand in r²SCAN+rVV10 in VASP. The learned potential PET-MAD ranked its faces and endings, and with D3 chose the arrangement, and but for magnetic metals and some other magnets set the film's thinning and inner displacements and each slab's far face, which DFT holds as they are. r²SCAN+rVV10 in our DFT code (PAW, 480 eV, dipole correction) relaxed up to 6 Å on each side of the interface, and the same atoms of each slab alone, for up to three pairs of endings. The values are those of the pair with the highest work of separation less the cost of its two cuts, which is the potential's less what the bare slabs gain in DFT. Band edges are those of the unstrained bulk crystals in HSE06, plus any spin–orbit shift from r²SCAN in VASP, lined up by the atoms' potentials in each slab's middle, and followed to the interface along any field there.", "check_against_measurements": {"summary": "The valence offsets were compared with published measurements on 103 pairs, whatever face was measured, and the conduction offsets on 40, many of them derived from measured gaps. They were 0.91 and 0.93 eV off (root mean square). Half of the valence offsets were within 0.38 eV, but 19 missed by over 1 eV, and the worst by 3.9 eV. Sorted afterwards, those with a face that is said to be made neutral by a partly filled plane, or with a warning of a field, did no better than predicting no change, and those with a gap of over 6 eV were about 1.2 eV off. The work and the dipole are unchecked. About a fifth of the library was added after this comparison: most of its magnets, ordered alloys and semimetals, every crystal of over 24 atoms, and those with Pr, Nd or a noble gas.", "properties": {"valence offset": {"bar": "missed, with a mean error in a change of 0.92 eV, against a bar of 0.35 and 1.76 for predicting no change", "least_change_taken_as_resolved": "0.95 eV"}, "conduction offset": {"bar": "missed, with a mean error in a change of 0.70 eV, against a bar of 0.35 and 1.42 for predicting no change", "least_change_taken_as_resolved": "0.95 eV"}}}, "warnings": ["Nothing tests how far the two crystals would react in time, or whether this interface could be grown. Other faces, endings or oxygen contents can give very different values."], "caution": "Some of these results are doubtful; see the notes after them.", "substrate": {"formula": "SrAs", "space_group": "P-62m", "lattice_lengths_A": [8.263, 8.263, 6.242], "face": "(10-10)", "cells_in_the_ending": 1, "outer_planes_before_relaxing": "SrAs₂, Sr at 0.3 Å, Sr₂As₂ at 2.5 Å", "on_the_relaxed_bare_face": "each element's outermost atom lies at a depth of 0.0 Å for Sr and 0.0 Å for As", "hse06_gap_eV": 0.57, "r2scan_rvv10_gap_without_spin_orbit_coupling_eV": 0.3, "spin_orbit_coupling_included": true, "bare_ionisation_energy_eV": 3.37, "bare_electron_affinity_eV": 2.8}, "film": {"formula": "LaCuOSe", "space_group": "P4/nmm", "lattice_lengths_A": [4.043, 4.043, 8.748], "face": "(102)", "cells_in_the_ending": 1, "outer_planes_before_relaxing": "CuO, LaSe at 0.6 Å, LaSe at 0.9 Å, CuO at 1.5 Å", "on_the_relaxed_bare_face": "each element's outermost atom lies at a depth of 0.0 Å for O, 0.3 Å for Se, 0.5 Å for Cu and 0.6 Å for La", "note": "The lattice lengths are the unstrained crystal's, and the bare levels the strained film's.", "hse06_gap_eV": 2.62, "r2scan_rvv10_gap_without_spin_orbit_coupling_eV": 1.82, "spin_orbit_coupling_included": true, "bare_ionisation_energy_eV": 4.45, "bare_electron_affinity_eV": 1.82}, "fit": "2 cells of LaCuOSe(102) on 2 of SrAs(10-10), with [010] along [1-210], in 103.2 Å² and 208 atoms; the film is strained by +4.8% and +2.2% in the plane and −2.6% along its normal", "values": {"valence_offset_eV": -0.62, "conduction_offset_eV": 1.44, "work_of_separation_J_per_m2": 1.02, "shortest_distance_across_A": 2.38, "interface_dipole_eV": 0.46, "alignment": "straddling (type I), with the lower conduction edge in SrAs and the higher valence edge in SrAs"}, "standard_errors": {}, "definitions": {"valence_offset_eV": "The film's valence edge less the substrate's.", "conduction_offset_eV": "The film's conduction edge less the substrate's.", "work_of_separation_J_per_m2": "The energy to part the interface into two relaxed slabs, with the film still strained.", "shortest_distance_across_A": "The shortest distance between an atom of the substrate and one of the film.", "interface_dipole_eV": "How far joining raises the film's levels against the substrate's, from where a common vacuum level puts them."}, "search": ["the learned potential PET-MAD, with D3's dispersion, relaxed 32 placings, and has a work of separation of 1.07 J/m² for this one", "SrAs ends, before relaxing and in one cell of its face, in SrAs₂, Sr at 0.3 Å, Sr₂As₂ at 2.5 Å", "LaCuOSe ends, before relaxing and in one cell of its face, in CuO, LaSe at 0.6 Å, LaSe at 0.9 Å, CuO at 1.5 Å"], "other_endings": [], "bonding": "shortest distance across 2.38 Å (Cu–As, the film's atom first); contacts within 1.17 times their covalent radii and 0.7 Å of both atoms' shortest: Cu–As 1.9 per nm² at 2.38–2.43 Å, O–Sr 1.9 per nm² at 2.50–2.51 Å, La–As 3.9 per nm² at 3.05–3.51 Å, Se–Sr 3.9 per nm² at 3.08–3.64 Å, Cu–Sr 1.0 per nm² at 3.61 Å", "structure": {"cell_A": [[0.0, 8.263, 0.0], [-12.484, 0.0, 0.0], [0.0, 0.0, 60.48]], "symbols": "Sr As As Sr Sr Sr As As Sr As As Sr Sr As As Sr Sr Sr As As Sr As As Sr Sr As As Sr Sr Sr As As Sr As As Sr Sr As As Sr Sr Sr As As Sr As As Sr Sr As As Sr Sr Sr As As Sr As As Sr Sr As As Sr Sr Sr As As Sr As As Sr Sr As As Sr Sr Sr As As Sr As As Sr Sr As As Sr Sr Sr As As Sr As As Sr Cu O Se La La Se Cu O Cu O Se La La Se Cu O Cu O Se La La Se Cu O Cu O Se La La Se Cu O Cu O Se La La Se Cu O Cu O Se La La Se Cu O Cu O Se La La Se Cu O Cu O Se La La Se Cu O Cu O Se La La Se Cu O Cu O Se La La Se Cu O Cu O Se La La Se Cu O Cu O Se La La Se Cu O Cu O Se La La Se Cu O Cu O Se La La Se Cu O", "substrate_atoms": 96, "positions_from_the_learned_potential_A": [[-3.12, 2.33, 6.72], [-1.25, 0.03, 6.81], [-5.0, 0.03, 6.81], [-6.24, 5.6, 6.95], [-6.25, 1.59, 9.16], [-3.12, 7.09, 9.1], [-1.86, 4.14, 9.0], [-4.38, 4.14, 9.0], [-6.24, 5.41, 11.31], [-1.28, 0.0, 11.48], [-4.97, 0.0, 11.48], [-3.12, 2.66, 11.63], [-3.12, 6.8, 13.71], [-1.28, 4.13, 13.86], [-4.97, 4.13, 13.86], [-6.24, 1.28, 14.03], [-6.24, 5.7, 16.25], [-3.12, 2.93, 16.25], [-1.88, 0.0, 16.25], [-4.37, 0.0, 16.25], [-6.24, 1.28, 18.47], [-1.28, 4.13, 18.63], [-4.97, 4.13, 18.63], [-3.12, 6.8, 18.79], [-3.12, 2.66, 20.86], [-1.28, 8.26, 21.02], [-4.97, 8.26, 21.02], [-6.24, 5.41, 21.18], [-6.24, 1.57, 23.4], [-3.12, 7.06, 23.4], [-1.88, 4.13, 23.4], [-4.37, 4.13, 23.4], [-6.24, 5.41, 25.62], [-1.28, 0.0, 25.79], [-4.97, 0.0, 25.79], [-3.12, 2.66, 25.94], [-3.12, 6.8, 28.02], [-1.28, 4.13, 28.17], [-4.97, 4.13, 28.17], [-6.24, 1.28, 28.34], [-6.3, 5.78, 30.48], [-3.09, 2.86, 30.35], [-1.82, 8.25, 30.58], [-4.32, 8.23, 30.53], [-5.89, 1.46, 32.7], [-1.45, 3.99, 32.58], [-4.86, 4.2, 32.49], [-3.07, 6.57, 32.96], [-9.36, 2.33, 6.72], [-7.5, 0.03, 6.81], [-11.24, 0.03, 6.81], [-12.48, 5.6, 6.95], [-0.0, 1.59, 9.16], [-9.36, 7.09, 9.1], [-8.11, 4.14, 9.0], [-10.62, 4.14, 9.0], [0.0, 5.41, 11.31], [-7.52, 0.0, 11.48], [-11.21, 0.0, 11.48], [-9.36, 2.66, 11.63], [-9.36, 6.8, 13.71], [-7.52, 4.13, 13.86], [-11.21, 4.13, 13.86], [0.0, 1.28, 14.03], [0.0, 5.7, 16.25], [-9.36, 2.93, 16.25], [-8.12, 0.0, 16.25], [-10.61, 0.0, 16.25], [0.0, 1.28, 18.47], [-7.52, 4.13, 18.63], [-11.21, 4.13, 18.63], [-9.36, 6.8, 18.79], [-9.36, 2.66, 20.86], [-7.52, 8.26, 21.02], [-11.21, 8.26, 21.02], [0.0, 5.41, 21.18], [0.0, 1.57, 23.4], [-9.36, 7.06, 23.4], [-8.12, 4.13, 23.4], [-10.61, 4.13, 23.4], [0.0, 5.41, 25.62], [-7.52, 0.0, 25.79], [-11.21, 0.0, 25.79], [-9.36, 2.66, 25.94], [-9.36, 6.8, 28.02], [-7.52, 4.13, 28.17], [-11.21, 4.13, 28.17], [0.0, 1.28, 28.34], [-0.03, 5.71, 30.48], [-9.36, 2.92, 30.72], [-8.12, 0.03, 30.72], [-10.63, 8.26, 30.66], [-0.08, 1.24, 33.04], [-7.31, 4.24, 33.09], [-11.46, 4.1, 32.87], [-9.55, 6.62, 33.14], [-4.28, 4.29, 53.28], [-10.81, 4.3, 53.76], [-1.86, 4.29, 53.45], [-8.58, 4.3, 53.18], [-11.71, 2.23, 53.03], [-5.62, 2.23, 53.04], [-2.93, 2.22, 52.49], [-9.38, 2.24, 52.43], [-1.69, 4.29, 51.0], [-7.99, 4.3, 50.97], [-11.65, 4.3, 50.49], [-5.66, 4.31, 50.39], [-8.85, 2.24, 50.08], [-2.84, 2.23, 50.01], [-0.39, 2.23, 49.63], [-6.55, 2.24, 49.54], [-11.28, 4.29, 48.04], [-5.08, 4.3, 48.1], [-8.77, 4.3, 47.61], [-2.78, 4.29, 47.51], [-5.95, 2.25, 47.25], [-12.45, 2.23, 47.15], [-9.95, 2.24, 46.72], [-3.65, 2.23, 46.66], [-8.4, 4.29, 45.15], [-2.21, 4.3, 45.21], [-5.9, 4.3, 44.72], [-12.39, 4.29, 44.62], [-3.08, 2.25, 44.36], [-9.57, 2.23, 44.26], [-7.07, 2.24, 43.83], [-0.77, 2.23, 43.77], [-5.53, 4.29, 42.26], [-11.82, 4.3, 42.32], [-3.02, 4.3, 41.83], [-9.51, 4.29, 41.73], [-0.2, 2.25, 41.47], [-6.7, 2.23, 41.37], [-4.2, 2.24, 40.93], [-10.38, 2.23, 40.87], [-2.58, 4.29, 39.31], [-8.92, 4.29, 39.46], [-0.11, 4.3, 38.96], [-6.58, 4.28, 38.92], [-9.84, 2.27, 38.59], [-3.89, 2.24, 38.5], [-1.4, 2.12, 38.18], [-7.52, 2.25, 38.05], [-0.83, 4.27, 36.68], [-5.9, 4.2, 36.52], [-9.47, 4.6, 36.08], [-3.8, 3.97, 35.35], [-7.05, 2.25, 35.84], [-1.32, 2.1, 35.72], [-10.45, 2.84, 34.69], [-4.84, 1.89, 34.94], [-4.28, 0.16, 53.28], [-10.81, 0.17, 53.76], [-1.86, 0.16, 53.45], [-8.58, 0.17, 53.18], [-11.71, 6.36, 53.03], [-5.62, 6.36, 53.04], [-2.93, 6.35, 52.49], [-9.38, 6.37, 52.43], [-1.69, 0.16, 51.0], [-7.99, 0.17, 50.97], [-11.65, 0.17, 50.49], [-5.66, 0.17, 50.39], [-8.85, 6.37, 50.08], [-2.84, 6.36, 50.01], [-0.39, 6.36, 49.63], [-6.55, 6.37, 49.54], [-11.28, 0.16, 48.04], [-5.08, 0.17, 48.1], [-8.77, 0.17, 47.61], [-2.78, 0.16, 47.51], [-5.95, 6.38, 47.25], [-12.45, 6.36, 47.15], [-9.95, 6.37, 46.72], [-3.65, 6.37, 46.66], [-8.4, 0.16, 45.15], [-2.21, 0.17, 45.21], [-5.9, 0.17, 44.72], [-12.39, 0.16, 44.62], [-3.08, 6.38, 44.36], [-9.57, 6.36, 44.26], [-7.07, 6.37, 43.83], [-0.77, 6.37, 43.77], [-5.53, 0.16, 42.26], [-11.82, 0.17, 42.32], [-3.02, 0.17, 41.83], [-9.51, 0.16, 41.73], [-0.2, 6.38, 41.47], [-6.7, 6.36, 41.37], [-4.2, 6.37, 40.93], [-10.38, 6.37, 40.87], [-2.73, 0.16, 39.37], [-8.96, 0.17, 39.37], [-0.07, 0.16, 38.94], [-6.64, 0.14, 38.91], [-9.79, 6.35, 38.59], [-3.85, 6.33, 38.48], [-1.41, 6.51, 38.01], [-7.42, 6.32, 38.04], [-12.27, 0.23, 36.47], [-6.16, 0.13, 36.6], [-9.94, 0.59, 35.41], [-3.8, 0.15, 36.18], [-6.7, 6.22, 35.8], [-0.98, 6.49, 35.53], [-11.61, 5.1, 35.05], [-4.45, 6.51, 35.04]], "relaxed_positions_A": [[-3.12, 2.33, 6.72], [-1.25, 0.03, 6.81], [-5.0, 0.03, 6.81], [-6.24, 5.6, 6.95], [-6.25, 1.59, 9.16], [-3.12, 7.09, 9.1], [-1.86, 4.14, 9.0], [-4.38, 4.14, 9.0], [-6.24, 5.41, 11.31], [-1.28, 0.0, 11.48], [-4.97, 0.0, 11.48], [-3.12, 2.66, 11.63], [-3.12, 6.8, 13.71], [-1.28, 4.13, 13.86], [-4.97, 4.13, 13.86], [-6.24, 1.28, 14.03], [-6.24, 5.7, 16.25], [-3.12, 2.93, 16.25], [-1.88, 0.0, 16.25], [-4.37, 0.0, 16.25], [-6.24, 1.28, 18.47], [-1.28, 4.13, 18.63], [-4.97, 4.13, 18.63], [-3.12, 6.8, 18.79], [-3.12, 2.66, 20.86], [-1.28, 8.26, 21.02], [-4.97, 8.26, 21.02], [-6.24, 5.41, 21.18], [-6.24, 1.57, 23.4], [-3.12, 7.06, 23.4], [-1.88, 4.13, 23.4], [-4.37, 4.13, 23.4], [-6.24, 5.41, 25.62], [-1.28, 0.0, 25.79], [-4.97, 0.0, 25.79], [-3.12, 2.66, 25.94], [-3.12, 6.8, 28.02], [-1.28, 4.13, 28.17], [-4.97, 4.13, 28.17], [-6.24, 1.28, 28.34], [-6.3, 5.78, 30.47], [-3.07, 2.87, 30.37], [-1.82, 8.25, 30.59], [-4.32, 8.24, 30.52], [-5.86, 1.45, 32.69], [-1.49, 3.99, 32.68], [-4.87, 4.2, 32.5], [-3.09, 6.57, 32.94], [-9.36, 2.33, 6.72], [-7.5, 0.03, 6.81], [-11.24, 0.03, 6.81], [-12.48, 5.6, 6.95], [-0.0, 1.59, 9.16], [-9.36, 7.09, 9.1], [-8.11, 4.14, 9.0], [-10.62, 4.14, 9.0], [0.0, 5.41, 11.31], [-7.52, 0.0, 11.48], [-11.21, 0.0, 11.48], [-9.36, 2.66, 11.63], [-9.36, 6.8, 13.71], [-7.52, 4.13, 13.86], [-11.21, 4.13, 13.86], [0.0, 1.28, 14.03], [0.0, 5.7, 16.25], [-9.36, 2.93, 16.25], [-8.12, 0.0, 16.25], [-10.61, 0.0, 16.25], [0.0, 1.28, 18.47], [-7.52, 4.13, 18.63], [-11.21, 4.13, 18.63], [-9.36, 6.8, 18.79], [-9.36, 2.66, 20.86], [-7.52, 8.26, 21.02], [-11.21, 8.26, 21.02], [0.0, 5.41, 21.18], [0.0, 1.57, 23.4], [-9.36, 7.06, 23.4], [-8.12, 4.13, 23.4], [-10.61, 4.13, 23.4], [0.0, 5.41, 25.62], [-7.52, 0.0, 25.79], [-11.21, 0.0, 25.79], [-9.36, 2.66, 25.94], [-9.36, 6.8, 28.02], [-7.52, 4.13, 28.17], [-11.21, 4.13, 28.17], [0.0, 1.28, 28.34], [-0.04, 5.69, 30.5], [-9.37, 2.94, 30.74], [-8.12, 0.04, 30.75], [-10.64, 8.27, 30.67], [-0.1, 1.25, 33.07], [-7.31, 4.27, 33.14], [-11.46, 4.13, 32.91], [-9.55, 6.63, 33.14], [-4.3, 4.29, 53.33], [-10.82, 4.3, 53.81], [-1.88, 4.29, 53.49], [-8.59, 4.3, 53.22], [-11.72, 2.23, 53.08], [-5.64, 2.22, 53.09], [-2.94, 2.22, 52.54], [-9.4, 2.23, 52.48], [-1.71, 4.28, 51.04], [-8.01, 4.3, 51.01], [-11.66, 4.29, 50.54], [-5.67, 4.3, 50.44], [-8.86, 2.23, 50.12], [-2.86, 2.22, 50.06], [-0.4, 2.23, 49.67], [-6.56, 2.23, 49.59], [-11.29, 4.28, 48.08], [-5.1, 4.3, 48.15], [-8.79, 4.3, 47.66], [-2.8, 4.29, 47.56], [-5.97, 2.24, 47.3], [-12.46, 2.22, 47.19], [-9.96, 2.23, 46.76], [-3.66, 2.23, 46.7], [-8.42, 4.28, 45.19], [-2.22, 4.3, 45.26], [-5.91, 4.3, 44.76], [-12.4, 4.29, 44.66], [-3.09, 2.24, 44.4], [-9.59, 2.22, 44.3], [-7.09, 2.23, 43.87], [-0.79, 2.23, 43.81], [-5.54, 4.28, 42.3], [-11.83, 4.3, 42.37], [-3.04, 4.3, 41.87], [-9.53, 4.29, 41.77], [-0.21, 2.24, 41.51], [-6.71, 2.22, 41.41], [-4.21, 2.23, 40.98], [-10.4, 2.23, 40.92], [-2.59, 4.28, 39.27], [-8.94, 4.29, 39.5], [-0.12, 4.3, 39.02], [-6.58, 4.28, 38.92], [-9.86, 2.27, 38.6], [-3.9, 2.22, 38.56], [-1.42, 2.13, 38.22], [-7.52, 2.25, 38.07], [-0.8, 4.28, 36.73], [-5.9, 4.2, 36.54], [-9.47, 4.57, 36.14], [-3.78, 3.96, 35.34], [-7.06, 2.25, 35.84], [-1.27, 2.11, 35.78], [-10.43, 2.85, 34.7], [-4.83, 1.88, 34.93], [-4.3, 0.15, 53.33], [-10.82, 0.17, 53.81], [-1.88, 0.15, 53.49], [-8.59, 0.17, 53.22], [-11.72, 6.36, 53.08], [-5.64, 6.35, 53.09], [-2.94, 6.35, 52.54], [-9.4, 6.36, 52.48], [-1.71, 0.15, 51.04], [-8.01, 0.17, 51.01], [-11.66, 0.16, 50.54], [-5.67, 0.17, 50.44], [-8.86, 6.36, 50.12], [-2.86, 6.35, 50.06], [-0.4, 6.36, 49.67], [-6.56, 6.36, 49.59], [-11.29, 0.15, 48.08], [-5.1, 0.17, 48.15], [-8.79, 0.17, 47.66], [-2.8, 0.16, 47.56], [-5.97, 6.37, 47.3], [-12.46, 6.35, 47.19], [-9.96, 6.36, 46.76], [-3.66, 6.36, 46.7], [-8.42, 0.15, 45.19], [-2.22, 0.17, 45.26], [-5.91, 0.17, 44.76], [-12.4, 0.16, 44.66], [-3.09, 6.37, 44.4], [-9.59, 6.35, 44.3], [-7.09, 6.36, 43.87], [-0.79, 6.36, 43.81], [-5.54, 0.15, 42.3], [-11.83, 0.17, 42.37], [-3.04, 0.17, 41.87], [-9.53, 0.16, 41.77], [-0.21, 6.37, 41.51], [-6.71, 6.35, 41.41], [-4.21, 6.36, 40.98], [-10.4, 6.36, 40.92], [-2.66, 0.14, 39.41], [-8.98, 0.17, 39.41], [-0.11, 0.15, 38.98], [-6.64, 0.14, 38.92], [-9.8, 6.34, 38.61], [-3.86, 6.34, 38.55], [-1.42, 6.45, 38.04], [-7.43, 6.32, 38.07], [-12.25, 0.21, 36.51], [-6.15, 0.13, 36.61], [-9.95, 0.6, 35.47], [-3.78, 0.14, 36.18], [-6.7, 6.22, 35.79], [-0.98, 6.49, 35.58], [-11.58, 5.11, 35.07], [-4.46, 6.52, 35.03]], "largest_force_eV_per_A": 0.065}, "notes_on_the_results": {"warnings": ["In the slab of LaCuOSe, the elements' potentials have shifted from the bulk's by amounts that differ by 0.34 eV, and their mean places its edges.", "The joined cell has rearranged, moving an atom of Cu in LaCuOSe by 1.4 Å, and another search could end elsewhere."]}, "run_times": ["structure search with the learned potential PET-MAD and D3 (208 atoms): 343 s on 16 vCPUs (AMD EPYC).", "r²SCAN+rVV10 potentials and edges of a bulk crystal in our DFT code, 2 runs (8 to 12 atoms): 5 to 8 s each on 16 vCPUs (AMD EPYC).", "HSE06 band edges of a bulk crystal in our DFT code, 2 runs (8 to 12 atoms): 14 to 22 s each on 16 vCPUs (AMD EPYC, Intel Xeon).", "r²SCAN+rVV10 relaxation of a slab in our DFT code, 3 runs (96 to 208 atoms): 82 to 1,655 s each on 16 vCPUs (AMD EPYC, Intel Xeon).", "r²SCAN+rVV10 single point of a slab in our DFT code, 3 runs (96 to 208 atoms): 70 to 844 s each on 16 vCPUs (AMD EPYC, Intel Xeon)."]}